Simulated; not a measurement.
{"series": "The (112) films of NbP (TaAs type) whose faces are the two unlike sides of one cut, with the upper ending in Nb, with F on the upper face", "what_changes": "the thickness", "about": "These values are gathered from the members' own records, and the series may have further members that aren't given here. A pair of members is compared in the methods that have both. The methods disagree on it if two put it in opposite orders, each by more than any stated margin, and it's otherwise too close to tell if one is within that margin. Signs are counted likewise. A percentage is null where the mean size is within the margin. Agreement between methods doesn't show that they're right.", "quantities": [{"quantity": "the ballistic conductance per area along [1-10], in 1/(fΩ m²)", "methods_and_checks": ["Plane-wave DFT in VASP, for perfect, free-standing cuts through the crystal, relaxed in r²SCAN, and scaled to each other method's lattice. The cover has one atom in each repeat of the bare film, or 3.4 per nm². It's perfectly ordered, so it changes the bands but scatters nothing. Its atoms lie 4.7 Å apart, in rows that are 6.2 Å apart and run at 0° to [1-10] and 90° to [11-1]. PBEsol+SOC has spin–orbit coupling. Sizes are nominal. The ballistic conductance counts the open channels at 300 K, and isn't a resistivity. It hasn't been checked against measurements."], "members": [{"member": "0.66 nm, of Nb6FP6", "note": "It has moments in r²SCAN, unlike the bulk in these runs. r²SCAN tends to overestimate a metal's moments, so they may be too large or spurious. The methods differ by over half on the largest moment, which is part of their spread. In r²SCAN two starts ended in different states of the spins. ", "r²SCAN": 0.306, "PBEsol": 0.344, "RPBE": 0.329, "PBEsol+SOC": 0.34}, {"member": "1.09 nm, of Nb10FP10", "note": "It has moments in r²SCAN, unlike the bulk in these runs. r²SCAN tends to overestimate a metal's moments, so they may be too large or spurious. The methods differ by over half on the largest moment, which is part of their spread.", "r²SCAN": 0.196, "PBEsol": 0.231, "RPBE": 0.217, "PBEsol+SOC": 0.229}], "agreement": {"margin": 0.002, "all methods": {"on_each_member's_sign": {"agree": 2, "disagree": 0}, "on_each_pair's_order": {"agree": 1, "disagree": 0}}, "PBEsol against r²SCAN": {"on_each_member's_sign": {"agree": 2, "disagree": 0}, "on_each_pair's_order": {"agree": 1, "disagree": 0}, "mean_difference": 0.0365, "mean_absolute_difference_as_percent_of_the_mean_size": 14.5, "mean_absolute_difference_in_changes_between_members_as_percent_of_their_mean_size": 2.7}, "RPBE against r²SCAN": {"on_each_member's_sign": {"agree": 2, "disagree": 0}, "on_each_pair's_order": {"agree": 1, "disagree": 0}, "mean_difference": 0.022, "mean_absolute_difference_as_percent_of_the_mean_size": 8.8, "mean_absolute_difference_in_changes_between_members_as_percent_of_their_mean_size": 1.8}, "PBEsol+SOC against r²SCAN": {"on_each_member's_sign": {"agree": 2, "disagree": 0}, "on_each_pair's_order": {"agree": 1, "disagree": 0}, "mean_difference": 0.0335, "mean_absolute_difference_as_percent_of_the_mean_size": 13.3, "mean_absolute_difference_in_changes_between_members_as_percent_of_their_mean_size": 0.9}}}, {"quantity": "the ballistic conductance per area along [11-1], in 1/(fΩ m²)", "methods_and_checks": ["Plane-wave DFT in VASP, for perfect, free-standing cuts through the crystal, relaxed in r²SCAN, and scaled to each other method's lattice. The cover has one atom in each repeat of the bare film, or 3.4 per nm². It's perfectly ordered, so it changes the bands but scatters nothing. Its atoms lie 4.7 Å apart, in rows that are 6.2 Å apart and run at 0° to [1-10] and 90° to [11-1]. PBEsol+SOC has spin–orbit coupling. Sizes are nominal. The ballistic conductance counts the open channels at 300 K, and isn't a resistivity. It hasn't been checked against measurements."], "members": [{"member": "0.66 nm, of Nb6FP6", "note": "It has moments in r²SCAN, unlike the bulk in these runs. r²SCAN tends to overestimate a metal's moments, so they may be too large or spurious. The methods differ by over half on the largest moment, which is part of their spread. In r²SCAN two starts ended in different states of the spins. ", "r²SCAN": 0.188, "PBEsol": 0.301, "RPBE": 0.274, "PBEsol+SOC": 0.286}, {"member": "1.09 nm, of Nb10FP10", "note": "It has moments in r²SCAN, unlike the bulk in these runs. r²SCAN tends to overestimate a metal's moments, so they may be too large or spurious. The methods differ by over half on the largest moment, which is part of their spread.", "r²SCAN": 0.135, "PBEsol": 0.193, "RPBE": 0.169, "PBEsol+SOC": 0.191}], "agreement": {"margin": 0.001, "all methods": {"on_each_member's_sign": {"agree": 2, "disagree": 0}, "on_each_pair's_order": {"agree": 1, "disagree": 0}}, "PBEsol against r²SCAN": {"on_each_member's_sign": {"agree": 2, "disagree": 0}, "on_each_pair's_order": {"agree": 1, "disagree": 0}, "mean_difference": 0.0855, "mean_absolute_difference_as_percent_of_the_mean_size": 52.9, "mean_absolute_difference_in_changes_between_members_as_percent_of_their_mean_size": 103.8}, "RPBE against r²SCAN": {"on_each_member's_sign": {"agree": 2, "disagree": 0}, "on_each_pair's_order": {"agree": 1, "disagree": 0}, "mean_difference": 0.06, "mean_absolute_difference_as_percent_of_the_mean_size": 37.2, "mean_absolute_difference_in_changes_between_members_as_percent_of_their_mean_size": 98.1}, "PBEsol+SOC against r²SCAN": {"on_each_member's_sign": {"agree": 2, "disagree": 0}, "on_each_pair's_order": {"agree": 1, "disagree": 0}, "mean_difference": 0.077, "mean_absolute_difference_as_percent_of_the_mean_size": 47.7, "mean_absolute_difference_in_changes_between_members_as_percent_of_their_mean_size": 79.2}}}, {"quantity": "the adsorption energy over half a molecule, in eV", "methods_and_checks": ["Plane-wave DFT in VASP, for perfect, free-standing cuts through the crystal, relaxed in r²SCAN, and scaled to each other method's lattice. The cover has one atom in each repeat of the bare film, or 3.4 per nm². It's perfectly ordered, so it changes the bands but scatters nothing. Its atoms lie 4.7 Å apart, in rows that are 6.2 Å apart and run at 0° to [1-10] and 90° to [11-1]. PBEsol+SOC has spin–orbit coupling. Sizes are nominal. The ballistic conductance counts the open channels at 300 K, and isn't a resistivity. It hasn't been checked against measurements."], "members": [{"member": "0.66 nm, of Nb6FP6", "note": "It has moments in r²SCAN, unlike the bulk in these runs. r²SCAN tends to overestimate a metal's moments, so they may be too large or spurious. The methods differ by over half on the largest moment, which is part of their spread. In r²SCAN two starts ended in different states of the spins. ", "r²SCAN": -4.89, "PBEsol": -4.78, "RPBE": -4.45}, {"member": "1.09 nm, of Nb10FP10", "note": "It has moments in r²SCAN, unlike the bulk in these runs. r²SCAN tends to overestimate a metal's moments, so they may be too large or spurious. The methods differ by over half on the largest moment, which is part of their spread.", "r²SCAN": -4.92, "PBEsol": -4.71, "RPBE": -4.39}], "agreement": {"margin": 0.03, "all methods": {"on_each_member's_sign": {"agree": 2, "disagree": 0}, "on_each_pair's_order": {"agree": 0, "disagree": 0, "too_close_to_tell": 1}}, "PBEsol against r²SCAN": {"on_each_member's_sign": {"agree": 2, "disagree": 0}, "on_each_pair's_order": {"agree": 0, "disagree": 0, "too_close_to_tell": 1}, "mean_difference": 0.16, "mean_absolute_difference_as_percent_of_the_mean_size": 3.3, "mean_absolute_difference_in_changes_between_members_as_percent_of_their_mean_size": 333.3}, "RPBE against r²SCAN": {"on_each_member's_sign": {"agree": 2, "disagree": 0}, "on_each_pair's_order": {"agree": 0, "disagree": 0, "too_close_to_tell": 1}, "mean_difference": 0.485, "mean_absolute_difference_as_percent_of_the_mean_size": 9.9, "mean_absolute_difference_in_changes_between_members_as_percent_of_their_mean_size": 300.0}}}]}